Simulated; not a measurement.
{"series": "Wet etching of GeH₂(GeH₃)–GeH₃ by F⁻", "what_changes": "the number of explicit waters", "about": "These values are gathered from the members' own records, and the series may have further members that aren't given here. A pair of members is compared in the methods that have both. The methods disagree on it if two put it in opposite orders, each by more than any stated margin, and it's otherwise too close to tell if one is within that margin. Signs are counted likewise. A percentage is null where the mean size is within the margin. Agreement between methods doesn't show that they're right.", "quantities": [{"quantity": "the free-energy barrier at 25 °C, in kJ/mol, as the largest rise from the separate reactants, their complex or an intermediate", "methods_and_checks": ["Each cluster is a free molecule, whose name gives the bond that breaks after a dash, or as atoms 1 and 2 of its SMILES, and one step's rate isn't a film's etch rate. The functionals' values are def2-TZVPD single points by PySCF 2.15.1, in SMD water unless another continuum is named, on B3LYP-D4's structures, which a learned potential proposed, and with B3LYP-D4's vibrations. Any CCSD(T) is Psi4 1.11's DLPNO, with MP2's correction to the basis limit and ωB97M-V's solvation. The separate reactants are the cluster alone, and the etchant with its waters, each at 1 mol/L but for water, which is pure. Every method's barrier is along the path whose top is the lowest found by ωB97M-V, though it may start from a minimum beside that path, and every method's highest free energy is on that same path, which needn't be the lowest by the other methods. These calculations missed their check against measurements. ωB97M-V's barriers are 13 kJ/mol (17%) off on average for molecules in water, and order 49 of 53 clearly different pairs rightly, but its differences are about as far off as the measured ones are large. Against films' etch rates it's 27 kJ/mol (30%) off for Si, Ge and their compounds, and 44 (54%) too low for metals' oxides. It orders only 24 of 35 clear pairs of films rightly, and wrongly makes nitride faster than silica in dilute HF, and Ge slower than Si in H₂O₂.", {"for": ["no further water molecules", "1 further water molecule"], "about": "The continuum alone hydrates a small ion too weakly, so with few waters the separate reactants lie too high, by tens of kJ/mol where there are none, and the levels above them are too low. The barrier can still be much higher, with so little water to carry a proton or hydrate the group that leaves."}], "members": [{"member": "no further water molecules", "note": "Direct. Its record lists a doubt.", "ωB97M-V": 59.2, "PBE0-D3(BJ)": 68.4, "r²SCAN-D4": 57.2, "LC-ωPBE-D3(BJ)": 84.8, "CCSD(T)": 63.7, "ωB97M-V in C-PCM": 61.6}, {"member": "1 further water molecule", "note": "Direct.", "ωB97M-V": 123.1, "PBE0-D3(BJ)": 127.1, "r²SCAN-D4": 109.6, "LC-ωPBE-D3(BJ)": 138.0, "ωB97M-V in C-PCM": 112.3}, {"member": "2 further water molecules", "note": "Direct.", "ωB97M-V": 141.9, "PBE0-D3(BJ)": 146.1, "r²SCAN-D4": 130.5, "LC-ωPBE-D3(BJ)": 155.8, "ωB97M-V in C-PCM": 135.5}, {"member": "3 further water molecules", "note": "Direct.", "ωB97M-V": 159.2, "PBE0-D3(BJ)": 162.3, "r²SCAN-D4": 148.2, "LC-ωPBE-D3(BJ)": 171.6, "CCSD(T)": 178.8, "ωB97M-V in C-PCM": 148.0}, {"member": "4 further water molecules", "note": "Direct.", "ωB97M-V": 171.4, "PBE0-D3(BJ)": 175.4, "r²SCAN-D4": 160.0, "LC-ωPBE-D3(BJ)": 185.5, "ωB97M-V in C-PCM": 157.1}, {"member": "6 further water molecules", "note": "Direct.", "ωB97M-V": 164.6, "PBE0-D3(BJ)": 163.0, "r²SCAN-D4": 155.5, "LC-ωPBE-D3(BJ)": 177.8, "ωB97M-V in C-PCM": 151.2}], "agreement": {"margin": 4.0, "all methods": {"on_each_member's_sign": {"agree": 6, "disagree": 0}, "on_each_pair's_order": {"agree": 14, "disagree": 0, "too_close_to_tell": 1}}, "PBE0-D3(BJ) against ωB97M-V": {"on_each_member's_sign": {"agree": 6, "disagree": 0}, "on_each_pair's_order": {"agree": 14, "disagree": 0, "too_close_to_tell": 1}, "mean_difference": 3.82, "mean_absolute_difference_as_percent_of_the_mean_size": 3.2, "mean_absolute_difference_in_changes_between_members_as_percent_of_their_mean_size": 8.2}, "r²SCAN-D4 against ωB97M-V": {"on_each_member's_sign": {"agree": 6, "disagree": 0}, "on_each_pair's_order": {"agree": 15, "disagree": 0}, "mean_difference": -9.73, "mean_absolute_difference_as_percent_of_the_mean_size": 7.1, "mean_absolute_difference_in_changes_between_members_as_percent_of_their_mean_size": 9.2}, "LC-ωPBE-D3(BJ) against ωB97M-V": {"on_each_member's_sign": {"agree": 6, "disagree": 0}, "on_each_pair's_order": {"agree": 15, "disagree": 0}, "mean_difference": 15.7, "mean_absolute_difference_as_percent_of_the_mean_size": 11.5, "mean_absolute_difference_in_changes_between_members_as_percent_of_their_mean_size": 10.1}, "ωB97M-V in C-PCM against ωB97M-V": {"on_each_member's_sign": {"agree": 6, "disagree": 0}, "on_each_pair's_order": {"agree": 14, "disagree": 0, "too_close_to_tell": 1}, "mean_difference": -8.95, "mean_absolute_difference_as_percent_of_the_mean_size": 7.1, "mean_absolute_difference_in_changes_between_members_as_percent_of_their_mean_size": 14.9}, "CCSD(T) against ωB97M-V": {"on_each_member's_sign": {"agree": 2, "disagree": 0}, "on_each_pair's_order": {"agree": 1, "disagree": 0}, "mean_difference": 12.1, "mean_absolute_difference_as_percent_of_the_mean_size": 11.0, "mean_absolute_difference_in_changes_between_members_as_percent_of_their_mean_size": 15.1}}}, {"quantity": "the path's highest free energy above the separate reactants at 25 °C, in kJ/mol", "methods_and_checks": ["Each cluster is a free molecule, whose name gives the bond that breaks after a dash, or as atoms 1 and 2 of its SMILES, and one step's rate isn't a film's etch rate. The functionals' values are def2-TZVPD single points by PySCF 2.15.1, in SMD water unless another continuum is named, on B3LYP-D4's structures, which a learned potential proposed, and with B3LYP-D4's vibrations. Any CCSD(T) is Psi4 1.11's DLPNO, with MP2's correction to the basis limit and ωB97M-V's solvation. The separate reactants are the cluster alone, and the etchant with its waters, each at 1 mol/L but for water, which is pure. Every method's barrier is along the path whose top is the lowest found by ωB97M-V, though it may start from a minimum beside that path, and every method's highest free energy is on that same path, which needn't be the lowest by the other methods. These calculations missed their check against measurements. ωB97M-V's barriers are 13 kJ/mol (17%) off on average for molecules in water, and order 49 of 53 clearly different pairs rightly, but its differences are about as far off as the measured ones are large. Against films' etch rates it's 27 kJ/mol (30%) off for Si, Ge and their compounds, and 44 (54%) too low for metals' oxides. It orders only 24 of 35 clear pairs of films rightly, and wrongly makes nitride faster than silica in dilute HF, and Ge slower than Si in H₂O₂.", {"for": ["no further water molecules", "1 further water molecule"], "about": "The continuum alone hydrates a small ion too weakly, so with few waters the separate reactants lie too high, by tens of kJ/mol where there are none, and the levels above them are too low. The barrier can still be much higher, with so little water to carry a proton or hydrate the group that leaves."}], "members": [{"member": "no further water molecules", "ωB97M-V": 59.2, "PBE0-D3(BJ)": 68.4, "r²SCAN-D4": 57.2, "LC-ωPBE-D3(BJ)": 84.8, "CCSD(T)": 63.7, "ωB97M-V in C-PCM": 61.6}, {"member": "1 further water molecule", "ωB97M-V": 123.1, "PBE0-D3(BJ)": 127.1, "r²SCAN-D4": 109.6, "LC-ωPBE-D3(BJ)": 138.0, "ωB97M-V in C-PCM": 112.3}, {"member": "2 further water molecules", "ωB97M-V": 141.9, "PBE0-D3(BJ)": 146.1, "r²SCAN-D4": 130.5, "LC-ωPBE-D3(BJ)": 155.8, "ωB97M-V in C-PCM": 135.5}, {"member": "3 further water molecules", "ωB97M-V": 159.2, "PBE0-D3(BJ)": 162.3, "r²SCAN-D4": 148.2, "LC-ωPBE-D3(BJ)": 171.6, "CCSD(T)": 178.8, "ωB97M-V in C-PCM": 148.0}, {"member": "4 further water molecules", "ωB97M-V": 171.4, "PBE0-D3(BJ)": 175.4, "r²SCAN-D4": 160.0, "LC-ωPBE-D3(BJ)": 185.5, "ωB97M-V in C-PCM": 157.1}, {"member": "6 further water molecules", "ωB97M-V": 164.6, "PBE0-D3(BJ)": 163.0, "r²SCAN-D4": 155.5, "LC-ωPBE-D3(BJ)": 177.8, "ωB97M-V in C-PCM": 151.2}], "agreement": {"margin": 4.0, "all methods": {"on_each_member's_sign": {"agree": 6, "disagree": 0}, "on_each_pair's_order": {"agree": 14, "disagree": 0, "too_close_to_tell": 1}}, "PBE0-D3(BJ) against ωB97M-V": {"on_each_member's_sign": {"agree": 6, "disagree": 0}, "on_each_pair's_order": {"agree": 14, "disagree": 0, "too_close_to_tell": 1}, "mean_difference": 3.82, "mean_absolute_difference_as_percent_of_the_mean_size": 3.2, "mean_absolute_difference_in_changes_between_members_as_percent_of_their_mean_size": 8.2}, "r²SCAN-D4 against ωB97M-V": {"on_each_member's_sign": {"agree": 6, "disagree": 0}, "on_each_pair's_order": {"agree": 15, "disagree": 0}, "mean_difference": -9.73, "mean_absolute_difference_as_percent_of_the_mean_size": 7.1, "mean_absolute_difference_in_changes_between_members_as_percent_of_their_mean_size": 9.2}, "LC-ωPBE-D3(BJ) against ωB97M-V": {"on_each_member's_sign": {"agree": 6, "disagree": 0}, "on_each_pair's_order": {"agree": 15, "disagree": 0}, "mean_difference": 15.7, "mean_absolute_difference_as_percent_of_the_mean_size": 11.5, "mean_absolute_difference_in_changes_between_members_as_percent_of_their_mean_size": 10.1}, "ωB97M-V in C-PCM against ωB97M-V": {"on_each_member's_sign": {"agree": 6, "disagree": 0}, "on_each_pair's_order": {"agree": 14, "disagree": 0, "too_close_to_tell": 1}, "mean_difference": -8.95, "mean_absolute_difference_as_percent_of_the_mean_size": 7.1, "mean_absolute_difference_in_changes_between_members_as_percent_of_their_mean_size": 14.9}, "CCSD(T) against ωB97M-V": {"on_each_member's_sign": {"agree": 2, "disagree": 0}, "on_each_pair's_order": {"agree": 1, "disagree": 0}, "mean_difference": 12.1, "mean_absolute_difference_as_percent_of_the_mean_size": 11.0, "mean_absolute_difference_in_changes_between_members_as_percent_of_their_mean_size": 15.1}}}]}